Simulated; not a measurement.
{"material": "Fm-3m TaN(100) on C2/m Zn₂V₂O₇(021)", "family": "metals on semiconductors and insulators", "design": {"substrate": "Zn2V2O7", "film": "TaN Fm-3m", "fit": 1}, "method": "One abrupt interface between two stoichiometric slabs in vacuum, at 0 K, with the film strained to the substrate. Indices are on the axes of each space group's standard setting. Each crystal was relaxed beforehand in r²SCAN+rVV10 in VASP. The learned potential PET-MAD ranked its faces and endings, and with D3 chose the arrangement, and but for magnetic metals and some other magnets set the film's thinning and inner displacements and each slab's far face, which DFT holds as they are. r²SCAN+rVV10 in our DFT code (PAW, 480 eV, dipole correction) relaxed up to 6 Å on each side of the interface, and the same atoms of each slab alone, for up to three pairs of endings. The values are those of the pair with the highest work of separation less the cost of its two cuts, which is the potential's less what the bare slabs gain in DFT. Band edges are those of the unstrained bulk crystals in HSE06, plus any spin–orbit shift from r²SCAN in VASP, lined up by the atoms' potentials in each slab's middle, and followed to the interface along any field there.", "check_against_measurements": {"summary": "The barriers were compared with published measurements on 249 pairs, whatever face was measured and with a pair's two barriers related by its measured gap, and were 0.45 eV off for electrons and 0.53 for holes (root mean square), with the largest misses on wide gaps. Their differences between two substrates under one metal beat predicting none, though for electrons only narrowly without the gaps of over 5 eV, but those between two metals on one substrate didn't: they were 0.44 eV off against 0.38, though 70% of those measured at 0.2 eV or more had the right sign. The works were compared with those of 62 pairs, mostly from liquid drops on ceramics or glass and then raised by 28% (the median by which the solid metals' calculated surface energies exceed their liquids' measured surface tensions), and were 0.76 J/m² too high on average, most of all on nitrides, SiC and diamond, and their differences were worse than predicting none (1.04 against 0.54 J/m²). The dipole is unchecked. Where two metals' barriers were calculated to differ by 0.65 eV or more, the measured difference was typically a third of that, so a ranking of metals is the calculation's, and may not hold in real contacts. The 25 electron barriers that were calculated at 0.6 eV or less, with 1.5 eV or more for holes, were 0.5 eV too low on average. About a fifth of the library was added after this comparison: most of its magnets, ordered alloys and semimetals, every crystal of over 24 atoms, and those with Pr, Nd or a noble gas. Eleven electron barriers with those metals, seven of them Cr's, were then 0.77 eV off, or 0.43 without Cr on BN, which was 2.2 eV too low. Three more were stopped unfinished.", "properties": {"electron barrier": {"bar": "missed, with an error in a change of substrate of 0.63 eV, against a bar of 0.40 and 1.31 for predicting no change", "least_change_taken_as_resolved": "0.65 eV"}, "hole barrier": {"bar": "missed, with an error in a change of substrate of 0.80 eV, against a bar of 0.40 and 1.71 for predicting no change", "least_change_taken_as_resolved": "0.8 eV"}}, "failed": {"a barrier's change between two metals on one substrate": "an error of 0.44 eV, against a bar of 0.40 and 0.38 for predicting no change", "work of separation": "an error in a change of 1.04 J/m², against a bar of 0.45 and 0.54 for predicting no change"}}, "known_limit": "Against measurements of liquid metals on crystals with a gap, this method's works of separation did worse than predicting no change. They are those of ideal, clean faces, and can be many times the measured ones, above all on diamond, SiC and nitrides.", "warnings": ["Nothing tests how far the two crystals would react in time, or whether this interface could be grown. Other faces, endings or oxygen contents can give very different values."], "caution": "Some of these results are doubtful; see the notes after them.", "substrate": {"formula": "Zn2V2O7", "space_group": "C2/m", "lattice_lengths_A": [6.448, 8.465, 4.968], "face": "(021)", "cells_in_the_ending": 1, "outer_planes_before_relaxing": "O, O at 1.3 Å, ZnVO at 1.7 Å, O₂ at 2.1 Å", "on_the_relaxed_bare_face": "each element's outermost atom lies at a depth of 0.0 Å for O, 1.5 Å for V and 1.8 Å for Zn", "hse06_gap_eV": 3.45, "r2scan_rvv10_gap_without_spin_orbit_coupling_eV": 2.27, "spin_orbit_coupling_included": true, "bare_ionisation_energy_eV": 8.78, "bare_electron_affinity_eV": 5.33}, "film": {"formula": "TaN", "space_group": "Fm-3m", "lattice_lengths_A": [4.389, 4.389, 4.389], "face": "(100)", "cells_in_the_ending": 1, "outer_planes_before_relaxing": "TaN, TaN at 2.2 Å", "on_the_relaxed_bare_face": "each element's outermost atom lies at a depth of 0.0 Å for N and 0.4 Å for Ta", "note": "The lattice lengths are the unstrained crystal's, and the bare levels the strained film's.", "bare_work_function_eV": 3.15}, "fit": "9 cells of TaN(100) on 2 of Zn₂V₂O₇(021), with [013] along [1-12], in 82.7 Å² and 240 atoms; the film is strained by −1.3% and −3.3% in the plane and +1.4% along its normal", "values": {"electron_barrier_eV": 0.32, "hole_barrier_eV": 3.13, "work_of_separation_J_per_m2": 1.99, "shortest_distance_across_A": 1.92, "interface_dipole_eV": -2.5}, "standard_errors": {"electron_barrier_eV": 0.2, "hole_barrier_eV": 0.2, "interface_dipole_eV": 0.2}, "definitions": {"electron_barrier_eV": "The substrate's conduction edge less the Fermi level.", "hole_barrier_eV": "The Fermi level less the substrate's valence edge.", "work_of_separation_J_per_m2": "The energy to part the interface into two relaxed slabs, with the film still strained.", "shortest_distance_across_A": "The shortest distance between an atom of the substrate and one of the film.", "interface_dipole_eV": "How far joining raises the film's levels against the substrate's, from where a common vacuum level puts them.", "standard_errors": "Rough allowances for tied endings, a field in a slab, charge in r²SCAN's bands or a semimetal's gap on the k-mesh. They aren't statistical, and leave out the method's own error."}, "search": ["the learned potential PET-MAD, with D3's dispersion, relaxed 32 placings, and has a work of separation of 1.72 J/m² for this one", "Zn₂V₂O₇ ends, before relaxing and in one cell of its face, in O, O at 1.3 Å, ZnVO at 1.7 Å, O₂ at 2.1 Å", "TaN ends, before relaxing and in one cell of its face, in TaN, TaN at 2.2 Å"], "other_endings": [], "bonding": "shortest distance across 1.92 Å (Ta–O, the film's atom first); contacts within 1.17 times their covalent radii and 0.7 Å of both atoms' shortest: Ta–O 8.5 per nm² at 1.92–2.19 Å, N–Zn 1.2 per nm² at 2.03 Å, N–V 1.2 per nm² at 2.23 Å", "structure": {"cell_A": [[-2.021, 6.414, 0.0], [-10.875, -6.414, 0.0], [0.0, 0.0, 46.08]], "symbols": "O O Zn V O O O V Zn O O O O Zn V O O O V Zn O O O O Zn V O O O V Zn O O O O Zn V O O O V Zn O O O O Zn V O O O V Zn O O O O Zn V O O O V Zn O O O O Zn V O O O V Zn O O O O Zn V O O O V Zn O O O O Zn V O O O V Zn O O O O Zn V O O O V Zn O O O O Zn V O O O V Zn O O O O Zn V O O O V Zn O O Ta N Ta N Ta N Ta N Ta N Ta N Ta N Ta N Ta N Ta N Ta N Ta N Ta N Ta N Ta N Ta N Ta N Ta N Ta N Ta N Ta N Ta N Ta N Ta N Ta N Ta N Ta N Ta N Ta N Ta N Ta N Ta N Ta N Ta N Ta N Ta N Ta N Ta N Ta N Ta N Ta N Ta N Ta N Ta N Ta N Ta N Ta N Ta N Ta N Ta N Ta N Ta N Ta N Ta N", "substrate_atoms": 132, "positions_from_the_learned_potential_A": [[-1.4, -0.7, 7.0], [-3.53, -1.68, 8.4], [-5.3, 2.75, 8.81], [-3.59, 5.23, 8.49], [-4.77, 0.93, 8.45], [-6.23, -1.26, 9.05], [-3.49, 3.38, 8.76], [-4.7, -0.58, 9.15], [-2.25, 2.13, 9.36], [-2.02, 0.21, 9.51], [-6.85, 2.64, 9.97], [-4.38, -0.48, 10.85], [-2.48, 2.12, 11.42], [-2.49, 0.01, 11.53], [-6.72, 2.53, 11.71], [-3.2, 4.93, 11.91], [-5.0, 2.94, 11.89], [-11.18, -5.44, 12.28], [-3.37, 3.3, 12.36], [-5.58, -0.64, 12.43], [-5.38, -2.67, 12.75], [-3.61, 0.04, 13.22], [-3.22, 3.06, 14.03], [-5.78, -0.66, 14.5], [-1.2, 3.71, 14.81], [-3.48, -0.21, 14.89], [-6.45, 2.15, 15.06], [-1.8, 0.15, 15.21], [-3.61, -1.84, 15.36], [-6.57, 0.52, 15.53], [-4.43, 3.01, 15.61], [-4.28, 0.96, 15.92], [-2.4, 3.66, 16.4], [-6.45, 0.26, 17.21], [-4.58, 2.96, 17.68], [-4.43, 0.92, 17.99], [-2.28, 3.41, 18.07], [-3.22, -0.65, 18.24], [-5.03, -2.64, 18.39], [-2.4, 1.78, 18.54], [-5.37, 4.14, 18.71], [-1.2, 0.22, 18.79], [-3.07, 4.58, 19.1], [-5.63, 0.87, 19.58], [-5.25, 3.89, 20.39], [-1.57, 0.14, 20.86], [-3.26, 4.56, 21.16], [-5.55, 0.62, 21.24], [-2.05, 2.95, 21.26], [-3.94, 1.06, 21.69], [-5.76, -1.0, 21.85], [-2.2, 1.38, 21.88], [-4.72, -2.68, 21.57], [-6.49, 1.8, 22.14], [-3.76, 4.63, 23.18], [-2.06, 1.31, 23.61], [-4.19, -2.43, 23.54], [-6.5, 2.0, 24.2], [-4.48, 4.48, 24.65], [-5.34, 0.37, 24.21], [-2.82, 4.44, 25.61], [-4.88, 2.68, 25.4], [-5.49, -1.33, 24.13], [-3.62, 1.29, 24.72], [-2.89, -0.33, 25.55], [-5.18, -1.86, 25.73], [-7.85, -0.7, 7.0], [-9.98, -1.68, 8.4], [-9.72, -3.66, 8.81], [-8.02, -1.18, 8.49], [-11.22, 0.93, 8.45], [-1.8, 5.16, 9.05], [-7.92, -3.03, 8.76], [-11.14, -0.58, 9.15], [-8.7, 2.13, 9.36], [-8.47, 0.21, 9.51], [-11.27, -3.77, 9.97], [-10.83, -0.48, 10.85], [-8.93, 2.12, 11.42], [-8.94, 0.01, 11.53], [-11.15, -3.89, 11.71], [-7.63, -1.49, 11.91], [-9.43, -3.47, 11.89], [-6.75, 0.97, 12.28], [-7.79, -3.11, 12.36], [-12.02, -0.64, 12.43], [-11.83, -2.67, 12.75], [-10.06, 0.04, 13.22], [-7.65, -3.36, 14.03], [-12.23, -0.66, 14.5], [-5.63, -2.7, 14.81], [-9.93, -0.21, 14.89], [-10.88, -4.27, 15.06], [-8.25, 0.15, 15.21], [-10.06, -1.84, 15.36], [-11.0, -5.9, 15.53], [-8.85, -3.41, 15.61], [-10.72, 0.96, 15.92], [-6.83, -2.75, 16.4], [-10.88, -6.15, 17.21], [-9.0, -3.45, 17.68], [-10.87, 0.92, 17.99], [-6.71, -3.0, 18.07], [-9.67, -0.65, 18.24], [-11.48, -2.64, 18.39], [-8.85, 1.78, 18.54], [-9.8, -2.27, 18.71], [-7.65, 0.22, 18.79], [-7.5, -1.83, 19.1], [-10.06, -5.54, 19.58], [-9.67, -2.53, 20.39], [-7.96, 0.14, 20.91], [-7.86, -1.9, 21.14], [-9.9, -5.8, 21.24], [-6.65, -3.47, 21.5], [-10.31, 0.89, 21.85], [-12.17, -1.01, 21.48], [-8.61, 1.31, 22.03], [-11.04, -2.65, 21.82], [-10.83, -4.71, 22.31], [-9.28, -1.91, 22.71], [-8.35, 1.13, 23.84], [-11.78, -2.18, 23.67], [-10.9, -5.04, 24.33], [-8.77, -2.46, 24.21], [-11.76, 0.05, 25.47], [-7.13, -1.98, 24.19], [-8.92, -4.14, 24.38], [-11.87, -1.97, 25.27], [-9.89, 0.64, 24.95], [-9.74, -1.64, 25.48], [-11.59, -3.8, 25.67], [-2.96, 2.37, 38.7], [-2.92, 4.51, 39.08], [-2.9, 4.53, 36.76], [-2.95, 2.39, 36.49], [-2.97, 2.38, 34.22], [-2.93, 4.52, 34.51], [-2.91, 4.51, 32.25], [-3.01, 2.37, 31.93], [-3.01, 2.38, 29.69], [-2.92, 4.52, 30.03], [-2.92, 4.48, 27.69], [-2.92, 2.29, 27.48], [-5.15, 0.24, 38.7], [-5.11, 2.38, 39.08], [-5.09, 2.39, 36.76], [-5.14, 0.25, 36.49], [-5.16, 0.24, 34.22], [-5.12, 2.38, 34.51], [-5.15, 2.37, 32.25], [-5.11, 0.25, 31.92], [-5.08, 0.25, 29.69], [-5.15, 2.37, 29.96], [-5.07, 2.37, 27.56], [-5.16, 0.24, 27.45], [-7.35, -1.9, 38.7], [-7.3, 0.24, 39.08], [-7.29, 0.25, 36.76], [-7.33, -1.89, 36.49], [-7.35, -1.89, 34.22], [-7.31, 0.24, 34.51], [-7.28, 0.25, 32.24], [-7.35, -1.9, 31.92], [-7.34, -1.89, 29.7], [-7.26, 0.27, 29.98], [-7.29, 0.24, 27.76], [-7.36, -1.87, 27.4], [-9.54, -4.04, 38.7], [-9.5, -1.9, 39.08], [-9.48, -1.89, 36.76], [-9.52, -4.03, 36.49], [-9.54, -4.03, 34.22], [-9.5, -1.89, 34.51], [-9.49, -1.89, 32.24], [-9.58, -4.03, 31.93], [-9.59, -4.04, 29.69], [-9.49, -1.92, 29.97], [-9.46, -1.82, 27.59], [-9.46, -3.96, 27.46], [-0.86, 0.24, 38.7], [-0.81, 2.38, 39.08], [-0.8, 2.39, 36.76], [-0.84, 0.25, 36.49], [-0.86, 0.24, 34.22], [-0.82, 2.38, 34.51], [-0.85, 2.39, 32.24], [-0.81, 0.24, 31.94], [-0.8, 0.24, 29.71], [-0.87, 2.38, 30.01], [-0.76, 2.37, 27.64], [-0.85, 0.23, 27.5], [-5.07, 4.51, 38.7], [-3.0, 0.24, 39.08], [-2.99, 0.25, 36.76], [-5.05, 4.53, 36.49], [-5.07, 4.52, 34.22], [-3.01, 0.24, 34.51], [-2.96, 0.24, 32.25], [-5.07, 4.51, 31.95], [-5.06, 4.51, 29.73], [-2.94, 0.25, 29.97], [-2.97, 0.1, 27.56], [-5.08, 4.44, 27.57], [-7.26, 2.37, 38.7], [-5.2, -1.9, 39.08], [-5.18, -1.89, 36.76], [-7.24, 2.39, 36.49], [-7.27, 2.38, 34.22], [-5.2, -1.89, 34.51], [-5.2, -1.89, 32.25], [-7.3, 2.39, 31.92], [-7.26, 2.41, 29.7], [-5.19, -1.87, 30.02], [-5.23, -1.9, 27.63], [-7.24, 2.34, 27.41], [-9.45, 0.24, 38.7], [-7.39, -4.04, 39.08], [-7.37, -4.03, 36.76], [-9.44, 0.25, 36.49], [-9.46, 0.24, 34.22], [-7.4, -4.03, 34.51], [-7.42, -4.05, 32.24], [-9.41, 0.24, 31.88], [-9.45, 0.21, 29.64], [-7.43, -4.05, 29.98], [-7.34, -3.99, 27.76], [-9.41, 0.35, 27.29], [-11.64, -1.9, 38.7], [-11.6, 0.24, 39.08], [-11.59, 0.25, 36.76], [-11.63, -1.89, 36.49], [-11.65, -1.89, 34.22], [-11.61, 0.24, 34.51], [-11.56, 0.25, 32.24], [-11.64, -1.89, 31.92], [-11.64, -1.89, 29.68], [-11.56, 0.24, 29.98], [-11.62, 0.3, 27.59], [-11.63, -1.86, 27.49]], "relaxed_positions_A": [[-1.4, -0.7, 7.0], [-3.53, -1.68, 8.4], [-5.3, 2.75, 8.81], [-3.59, 5.23, 8.49], [-4.77, 0.93, 8.45], [-6.23, -1.26, 9.05], [-3.49, 3.38, 8.76], [-4.7, -0.58, 9.15], [-2.25, 2.13, 9.36], [-2.02, 0.21, 9.51], [-6.85, 2.64, 9.97], [-4.38, -0.48, 10.85], [-2.48, 2.12, 11.42], [-2.49, 0.01, 11.53], [-6.72, 2.53, 11.71], [-3.2, 4.93, 11.91], [-5.0, 2.94, 11.89], [-11.18, -5.44, 12.28], [-3.37, 3.3, 12.36], [-5.58, -0.64, 12.43], [-5.38, -2.67, 12.75], [-3.61, 0.04, 13.22], [-3.22, 3.06, 14.03], [-5.78, -0.66, 14.5], [-1.2, 3.71, 14.81], [-3.48, -0.21, 14.89], [-6.45, 2.15, 15.06], [-1.8, 0.15, 15.21], [-3.61, -1.84, 15.36], [-6.57, 0.52, 15.53], [-4.43, 3.01, 15.61], [-4.28, 0.96, 15.92], [-2.4, 3.66, 16.4], [-6.45, 0.26, 17.21], [-4.58, 2.96, 17.68], [-4.43, 0.92, 17.99], [-2.28, 3.41, 18.07], [-3.22, -0.65, 18.24], [-5.03, -2.64, 18.39], [-2.4, 1.78, 18.54], [-5.37, 4.14, 18.71], [-1.2, 0.22, 18.79], [-3.07, 4.58, 19.1], [-5.63, 0.87, 19.58], [-5.25, 3.89, 20.39], [-1.59, 0.12, 20.85], [-3.23, 4.57, 21.2], [-5.6, 0.65, 21.26], [-2.05, 2.95, 21.27], [-3.96, 1.07, 21.7], [-5.75, -0.97, 21.96], [-2.22, 1.37, 21.86], [-4.71, -2.6, 21.59], [-6.47, 1.89, 22.14], [-3.79, 4.58, 23.23], [-2.06, 1.27, 23.6], [-4.2, -2.36, 23.58], [-6.49, 2.05, 24.21], [-4.47, 4.5, 24.72], [-5.34, 0.41, 24.24], [-2.82, 4.44, 25.66], [-4.9, 2.67, 25.45], [-5.51, -1.3, 24.15], [-3.6, 1.33, 24.75], [-2.87, -0.25, 25.63], [-5.18, -1.8, 25.76], [-7.85, -0.7, 7.0], [-9.98, -1.68, 8.4], [-9.72, -3.66, 8.81], [-8.02, -1.18, 8.49], [-11.22, 0.93, 8.45], [-1.8, 5.16, 9.05], [-7.92, -3.03, 8.76], [-11.14, -0.58, 9.15], [-8.7, 2.13, 9.36], [-8.47, 0.21, 9.51], [-11.27, -3.77, 9.97], [-10.83, -0.48, 10.85], [-8.93, 2.12, 11.42], [-8.94, 0.01, 11.53], [-11.15, -3.89, 11.71], [-7.63, -1.49, 11.91], [-9.43, -3.47, 11.89], [-6.75, 0.97, 12.28], [-7.79, -3.11, 12.36], [-12.02, -0.64, 12.43], [-11.83, -2.67, 12.75], [-10.06, 0.04, 13.22], [-7.65, -3.36, 14.03], [-12.23, -0.66, 14.5], [-5.63, -2.7, 14.81], [-9.93, -0.21, 14.89], [-10.88, -4.27, 15.06], [-8.25, 0.15, 15.21], [-10.06, -1.84, 15.36], [-11.0, -5.9, 15.53], [-8.85, -3.41, 15.61], [-10.72, 0.96, 15.92], [-6.83, -2.75, 16.4], [-10.88, -6.15, 17.21], [-9.0, -3.45, 17.68], [-10.87, 0.92, 17.99], [-6.71, -3.0, 18.07], [-9.67, -0.65, 18.24], [-11.48, -2.64, 18.39], [-8.85, 1.78, 18.54], [-9.8, -2.27, 18.71], [-7.65, 0.22, 18.79], [-7.5, -1.83, 19.1], [-10.06, -5.54, 19.58], [-9.67, -2.53, 20.39], [-7.85, 0.16, 20.89], [-7.88, -1.86, 21.16], [-9.87, -5.79, 21.25], [-6.64, -3.39, 21.45], [-10.26, 0.91, 21.77], [-12.16, -1.0, 21.52], [-8.56, 1.37, 21.97], [-11.06, -2.66, 21.83], [-10.82, -4.72, 22.3], [-9.29, -1.86, 22.72], [-8.31, 1.22, 23.76], [-11.79, -2.25, 23.72], [-10.92, -5.07, 24.34], [-8.79, -2.49, 24.19], [-11.73, 0.01, 25.48], [-7.16, -2.0, 24.27], [-8.95, -4.18, 24.28], [-11.87, -2.03, 25.31], [-9.82, 0.72, 24.9], [-9.76, -1.8, 25.51], [-11.62, -3.88, 25.72], [-2.94, 2.35, 38.78], [-2.9, 4.49, 39.16], [-2.88, 4.5, 36.84], [-2.92, 2.37, 36.57], [-2.95, 2.36, 34.31], [-2.91, 4.5, 34.59], [-2.9, 4.49, 32.34], [-2.94, 2.36, 32.01], [-2.91, 2.39, 29.72], [-2.92, 4.54, 30.07], [-2.92, 4.44, 27.73], [-2.91, 2.25, 27.52], [-5.13, 0.21, 38.78], [-5.09, 2.35, 39.16], [-5.07, 2.37, 36.84], [-5.12, 0.23, 36.57], [-5.14, 0.22, 34.31], [-5.1, 2.36, 34.59], [-5.08, 2.35, 32.34], [-5.15, 0.21, 32.02], [-5.09, 0.14, 29.76], [-5.06, 2.31, 29.98], [-5.05, 2.4, 27.62], [-5.2, 0.26, 27.58], [-7.33, -1.92, 38.78], [-7.28, 0.22, 39.16], [-7.27, 0.23, 36.84], [-7.31, -1.91, 36.57], [-7.33, -1.92, 34.31], [-7.29, 0.22, 34.59], [-7.31, 0.22, 32.35], [-7.33, -1.93, 31.99], [-7.23, -1.86, 29.76], [-7.26, 0.26, 30.01], [-7.42, 0.24, 27.77], [-7.36, -1.95, 27.54], [-9.52, -4.06, 38.78], [-9.47, -1.92, 39.16], [-9.46, -1.91, 36.84], [-9.5, -4.05, 36.57], [-9.52, -4.05, 34.31], [-9.48, -1.92, 34.59], [-9.47, -1.91, 32.33], [-9.52, -4.04, 32.0], [-9.6, -4.08, 29.74], [-9.44, -1.93, 29.95], [-9.46, -1.73, 27.57], [-9.48, -3.94, 27.55], [-0.83, 0.21, 38.78], [-0.79, 2.35, 39.16], [-0.78, 2.37, 36.84], [-0.82, 0.23, 36.57], [-0.84, 0.22, 34.31], [-0.8, 2.36, 34.59], [-0.8, 2.37, 32.36], [-0.81, 0.22, 32.05], [-0.83, 0.29, 29.78], [-0.82, 2.36, 30.15], [-0.76, 2.33, 27.71], [-0.75, 0.18, 27.65], [-5.05, 4.49, 38.78], [-2.98, 0.22, 39.16], [-2.97, 0.23, 36.84], [-5.03, 4.51, 36.57], [-5.05, 4.5, 34.31], [-2.99, 0.22, 34.59], [-2.98, 0.22, 32.32], [-5.05, 4.49, 32.01], [-5.06, 4.48, 29.73], [-2.97, 0.24, 30.02], [-2.97, 0.09, 27.62], [-5.07, 4.44, 27.54], [-7.24, 2.35, 38.78], [-5.18, -1.92, 39.16], [-5.16, -1.91, 36.84], [-7.22, 2.37, 36.57], [-7.24, 2.36, 34.31], [-5.18, -1.92, 34.59], [-5.18, -1.93, 32.35], [-7.23, 2.35, 32.0], [-7.22, 2.38, 29.73], [-5.13, -1.96, 30.13], [-5.2, -1.9, 27.69], [-7.24, 2.35, 27.47], [-9.43, 0.21, 38.78], [-7.37, -4.06, 39.16], [-7.35, -4.05, 36.84], [-9.42, 0.23, 36.57], [-9.44, 0.22, 34.31], [-7.37, -4.05, 34.59], [-7.37, -4.07, 32.34], [-9.43, 0.22, 31.95], [-9.45, 0.22, 29.73], [-7.4, -4.02, 29.98], [-7.39, -4.14, 27.79], [-9.32, 0.41, 26.83], [-11.62, -1.92, 38.78], [-11.58, 0.22, 39.16], [-11.56, 0.23, 36.84], [-11.61, -1.91, 36.57], [-11.63, -1.92, 34.31], [-11.59, 0.22, 34.59], [-11.55, 0.23, 32.33], [-11.61, -1.91, 32.01], [-11.65, -1.98, 29.71], [-11.59, 0.18, 30.0], [-11.46, 0.26, 27.56], [-11.63, -1.89, 27.53]], "largest_force_eV_per_A": 0.071}, "notes_on_the_results": {"warnings": ["The Fermi level has reached r²SCAN's own conduction band, whose carriers hold it back, so the barriers are less sure. The edges are read just behind the relaxed atoms.", "The joined cell has rearranged, moving an atom of O in Zn₂V₂O₇ by 2.4 Å, and another search could end elsewhere."]}, "run_times": ["structure search with the learned potential PET-MAD and D3 (240 atoms): 999 s on 16 vCPUs (AMD EPYC).", "r²SCAN+rVV10 potentials and edges of a bulk crystal in our DFT code (11 atoms): 6 s on 16 vCPUs (AMD EPYC).", "HSE06 band edges of a bulk crystal in our DFT code (11 atoms): 8 s on 16 vCPUs (AMD EPYC).", "r²SCAN+rVV10 relaxation of a slab in our DFT code, 4 runs (108 to 240 atoms): 187 to 3,767 s each on 16 vCPUs (AMD EPYC).", "r²SCAN+rVV10 single point of a slab in our DFT code (240 atoms): 503 s on 60 vCPUs (Intel Xeon).", "r²SCAN+rVV10 single point of a slab in our DFT code, 2 runs (108 to 132 atoms): 197 to 273 s each on 16 vCPUs (AMD EPYC, Intel Xeon)."]}